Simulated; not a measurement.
{"material": "R-3m BaTiF₆(01-12) on F-43m CdSe(110)", "family": "junctions of semiconductors and insulators", "design": {"substrate": "CdSe F-43m", "film": "BaTiF6", "fit": 1}, "method": "One abrupt interface between two stoichiometric slabs in vacuum, at 0 K, with the film strained to the substrate. Indices are on the axes of each space group's standard setting. Each crystal was relaxed beforehand in r²SCAN+rVV10 in VASP. The learned potential PET-MAD ranked its faces and endings, and with D3 chose the arrangement, and but for magnetic metals and some other magnets set the film's thinning and inner displacements and each slab's far face, which DFT holds as they are. r²SCAN+rVV10 in our DFT code (PAW, 480 eV, dipole correction) relaxed up to 6 Å on each side of the interface, and the same atoms of each slab alone, for up to three pairs of endings. The values are those of the pair with the highest work of separation less the cost of its two cuts, which is the potential's less what the bare slabs gain in DFT. Band edges are those of the unstrained bulk crystals in HSE06, plus any spin–orbit shift from r²SCAN in VASP, lined up by the atoms' potentials in each slab's middle, and followed to the interface along any field there.", "check_against_measurements": {"summary": "The valence offsets were compared with published measurements on 103 pairs, whatever face was measured, and the conduction offsets on 40, many of them derived from measured gaps. They were 0.91 and 0.93 eV off (root mean square). Half of the valence offsets were within 0.38 eV, but 19 missed by over 1 eV, and the worst by 3.9 eV. Sorted afterwards, those with a face that is said to be made neutral by a partly filled plane, or with a warning of a field, did no better than predicting no change, and those with a gap of over 6 eV were about 1.2 eV off. The work and the dipole are unchecked. About a fifth of the library was added after this comparison: most of its magnets, ordered alloys and semimetals, every crystal of over 24 atoms, and those with Pr, Nd or a noble gas.", "properties": {"valence offset": {"bar": "missed, with a mean error in a change of 0.92 eV, against a bar of 0.35 and 1.76 for predicting no change", "least_change_taken_as_resolved": "0.95 eV"}, "conduction offset": {"bar": "missed, with a mean error in a change of 0.70 eV, against a bar of 0.35 and 1.42 for predicting no change", "least_change_taken_as_resolved": "0.95 eV"}}}, "known_limit": "Our DFT code often warns that a k-mesh, which is shifted off Γ, lacks the crystal's symmetry. For 107 bulk crystals with that warning, the HSE06 gaps were within 0.1 eV of VASP's. Its effect on the slabs is untested.", "warnings": ["Nothing tests how far the two crystals would react in time, or whether this interface could be grown. Other faces, endings or oxygen contents can give very different values."], "substrate": {"formula": "CdSe", "space_group": "F-43m", "lattice_lengths_A": [6.111, 6.111, 6.111], "face": "(110)", "cells_in_the_ending": 1, "outer_planes_before_relaxing": "CdSe, CdSe at 2.2 Å", "on_the_relaxed_bare_face": "each element's outermost atom lies at a depth of 0.0 Å for Se and 0.7 Å for Cd", "hse06_gap_eV": 1.39, "r2scan_rvv10_gap_without_spin_orbit_coupling_eV": 1.01, "spin_orbit_coupling_included": true, "bare_ionisation_energy_eV": 6.18, "bare_electron_affinity_eV": 4.79}, "film": {"formula": "BaTiF6", "space_group": "R-3m", "lattice_lengths_A": [7.346, 7.346, 7.177], "face": "(01-12)", "cells_in_the_ending": 1, "outer_planes_before_relaxing": "F, F₂ at 1.1 Å, BaTi at 1.7 Å, F₂ at 2.3 Å", "on_the_relaxed_bare_face": "each element's outermost atom lies at a depth of 0.0 Å for F, 1.6 Å for Ti and 1.9 Å for Ba", "note": "The lattice lengths are the unstrained crystal's, and the bare levels the strained film's.", "hse06_gap_eV": 6.64, "r2scan_rvv10_gap_without_spin_orbit_coupling_eV": 4.98, "spin_orbit_coupling_included": true, "bare_ionisation_energy_eV": 10.34, "bare_electron_affinity_eV": 3.7}, "fit": "3 cells of BaTiF₆(01-12) on 4 of CdSe(110), with [2-201] along [1-10], in 105.6 Å² and 232 atoms; the film is strained by +2.5% and −3.9% in the plane and +0.3% along its normal", "values": {"valence_offset_eV": -4.42, "conduction_offset_eV": 0.83, "work_of_separation_J_per_m2": 0.27, "shortest_distance_across_A": 2.36, "interface_dipole_eV": -0.26, "alignment": "straddling (type I), with the lower conduction edge in CdSe and the higher valence edge in CdSe"}, "standard_errors": {}, "definitions": {"valence_offset_eV": "The film's valence edge less the substrate's.", "conduction_offset_eV": "The film's conduction edge less the substrate's.", "work_of_separation_J_per_m2": "The energy to part the interface into two relaxed slabs, with the film still strained.", "shortest_distance_across_A": "The shortest distance between an atom of the substrate and one of the film.", "interface_dipole_eV": "How far joining raises the film's levels against the substrate's, from where a common vacuum level puts them."}, "search": ["the learned potential PET-MAD, with D3's dispersion, relaxed 32 placings, and has a work of separation of 0.31 J/m² for this one", "CdSe ends, before relaxing and in one cell of its face, in CdSe, CdSe at 2.2 Å", "BaTiF₆ ends, before relaxing and in one cell of its face, in F, F₂ at 1.1 Å, BaTi at 1.7 Å, F₂ at 2.3 Å"], "other_endings": [], "bonding": "shortest distance across 2.36 Å (F–Cd, the film's atom first); contacts within 1.17 times their covalent radii and 0.7 Å of both atoms' shortest: Ba–Se 1.9 per nm² at 3.56–3.57 Å", "structure": {"cell_A": [[8.642, 0.0, 0.0], [0.0, 12.222, 0.0], [0.0, 0.0, 56.0]], "symbols": "Cd Se Cd Se Cd Se Cd Se Cd Se Cd Se Cd Se Cd Se Cd Se Cd Se Cd Se Cd Se Cd Se Cd Se Cd Se Cd Se Cd Se Cd Se Cd Se Cd Se Cd Se Cd Se Cd Se Cd Se Cd Se Cd Se Cd Se Cd Se Cd Se Cd Se Cd Se Cd Se Cd Se Cd Se Cd Se Cd Se Cd Se Cd Se Cd Se Cd Se Cd Se Cd Se Cd Se Cd Se F F F Ba Ti F F F F F F Ba Ti F F F F F F Ba Ti F F F F F F Ba Ti F F F F F F Ba Ti F F F F F F Ba Ti F F F F F F Ba Ti F F F F F F Ba Ti F F F F F F Ba Ti F F F F F F Ba Ti F F F F F F Ba Ti F F F F F F Ba Ti F F F F F F Ba Ti F F F F F F Ba Ti F F F F F F Ba Ti F F F F F F Ba Ti F F F F F F Ba Ti F F F F F F Ba Ti F F F", "substrate_atoms": 88, "positions_from_the_learned_potential_A": [[0.0, 0.48, 7.52], [2.17, 1.69, 6.79], [2.17, 3.07, 9.02], [0.0, 4.6, 9.19], [0.01, 0.04, 11.34], [2.16, 1.57, 11.25], [2.16, 3.06, 13.45], [0.0, 4.58, 13.45], [0.0, 0.0, 15.61], [2.16, 1.53, 15.61], [2.16, 3.06, 17.77], [0.0, 4.58, 17.77], [0.0, 0.0, 19.93], [2.16, 1.53, 19.93], [2.16, 3.06, 22.09], [0.0, 4.58, 22.09], [8.61, 12.21, 24.24], [2.15, 1.49, 24.25], [2.13, 3.02, 26.46], [0.19, 4.82, 26.54], [0.15, 0.23, 27.87], [2.23, 1.58, 28.64], [0.0, 6.59, 7.52], [2.17, 7.8, 6.79], [2.17, 9.18, 9.02], [0.0, 10.71, 9.19], [0.01, 6.15, 11.34], [2.16, 7.68, 11.25], [2.16, 9.17, 13.45], [0.0, 10.69, 13.45], [0.0, 6.11, 15.61], [2.16, 7.64, 15.61], [2.16, 9.17, 17.77], [0.0, 10.69, 17.77], [0.0, 6.11, 19.93], [2.16, 7.64, 19.93], [2.16, 9.17, 22.09], [0.0, 10.69, 22.09], [0.04, 6.13, 24.27], [2.23, 7.65, 24.21], [2.31, 9.28, 26.31], [8.59, 10.48, 26.26], [0.19, 6.77, 28.49], [2.42, 8.03, 28.55], [4.33, 0.48, 7.52], [6.49, 1.69, 6.79], [6.49, 3.07, 9.02], [4.32, 4.6, 9.19], [4.33, 0.04, 11.34], [6.49, 1.57, 11.25], [6.48, 3.06, 13.45], [4.32, 4.58, 13.45], [4.32, 0.0, 15.61], [6.48, 1.53, 15.61], [6.48, 3.06, 17.77], [4.32, 4.58, 17.77], [4.32, 0.0, 19.93], [6.48, 1.53, 19.93], [6.48, 3.06, 22.09], [4.32, 4.58, 22.09], [4.4, 0.05, 24.25], [6.55, 1.61, 24.29], [6.75, 3.21, 26.48], [4.38, 4.4, 26.22], [4.6, 0.56, 28.2], [6.86, 1.77, 28.63], [4.33, 6.59, 7.52], [6.49, 7.8, 6.79], [6.49, 9.18, 9.02], [4.32, 10.71, 9.19], [4.33, 6.15, 11.34], [6.49, 7.68, 11.25], [6.48, 9.17, 13.45], [4.32, 10.69, 13.45], [4.32, 6.11, 15.61], [6.48, 7.64, 15.61], [6.48, 9.17, 17.77], [4.32, 10.69, 17.77], [4.32, 6.11, 19.93], [6.48, 7.64, 19.93], [6.48, 9.17, 22.09], [4.32, 10.69, 22.09], [4.39, 6.13, 24.23], [6.52, 7.69, 24.31], [6.39, 8.94, 26.72], [4.49, 10.79, 26.44], [4.07, 6.14, 28.07], [6.29, 7.33, 28.8], [8.38, 2.77, 49.21], [7.8, 6.08, 48.14], [2.58, 8.49, 48.14], [1.71, 6.11, 47.29], [0.25, 2.06, 47.65], [4.26, 6.43, 46.9], [0.55, 3.81, 46.9], [3.13, 4.09, 46.04], [0.68, 1.44, 45.9], [2.4, 7.33, 44.91], [0.34, 5.86, 44.91], [7.88, 3.49, 44.44], [3.54, 3.52, 44.28], [1.8, 3.78, 43.71], [3.86, 5.26, 43.71], [0.64, 1.49, 42.9], [1.09, 6.98, 42.6], [8.57, 4.68, 41.8], [3.63, 7.33, 41.81], [2.5, 4.98, 41.18], [6.83, 4.98, 41.18], [5.08, 5.26, 40.57], [1.38, 2.63, 40.56], [1.03, 7.04, 39.77], [7.25, 4.38, 39.46], [3.21, 6.16, 38.66], [1.15, 4.73, 38.67], [0.02, 2.38, 38.05], [1.46, 6.45, 38.05], [2.6, 2.66, 37.43], [4.66, 4.1, 37.43], [7.19, 4.44, 36.63], [1.89, 5.86, 36.33], [0.7, 3.6, 35.4], [4.38, 6.18, 35.57], [3.29, 3.85, 34.92], [7.57, 3.89, 34.92], [3.01, 8.18, 34.28], [7.97, 5.59, 34.25], [1.76, 5.83, 33.2], [7.86, 3.3, 33.13], [3.94, 4.73, 32.34], [1.67, 3.67, 31.84], [6.49, 5.33, 31.85], [2.34, 5.36, 31.51], [0.67, 5.76, 30.68], [3.13, 7.02, 31.3], [3.12, 4.9, 29.86], [2.62, 10.92, 49.21], [2.04, 2.0, 48.14], [5.46, 4.42, 48.14], [4.59, 2.03, 47.29], [3.13, 10.2, 47.65], [7.14, 2.35, 46.9], [3.43, 11.96, 46.9], [6.01, 0.02, 46.04], [3.56, 9.59, 45.9], [5.28, 3.25, 44.91], [3.22, 1.79, 44.91], [2.12, 11.64, 44.44], [6.42, 11.67, 44.28], [4.68, 11.93, 43.71], [6.74, 1.18, 43.71], [3.52, 9.64, 42.9], [3.98, 2.91, 42.6], [2.81, 0.61, 41.8], [6.52, 3.25, 41.81], [5.38, 0.9, 41.18], [1.06, 0.9, 41.18], [7.96, 1.19, 40.57], [4.26, 10.77, 40.56], [3.91, 2.97, 39.77], [1.49, 0.31, 39.46], [6.09, 2.08, 38.66], [4.03, 0.65, 38.67], [2.9, 10.53, 38.05], [4.34, 2.38, 38.05], [5.48, 10.81, 37.43], [7.54, 0.03, 37.43], [1.43, 0.37, 36.63], [4.77, 1.78, 36.33], [3.59, 11.73, 35.5], [7.25, 2.16, 35.46], [6.22, 11.95, 34.97], [1.85, 12.0, 34.93], [5.84, 4.25, 34.33], [2.24, 1.5, 34.28], [4.88, 1.9, 33.59], [2.1, 11.38, 33.18], [6.79, 0.71, 32.24], [4.67, 11.74, 32.85], [0.64, 1.31, 31.92], [4.98, 1.15, 31.91], [3.2, 1.45, 31.65], [5.51, 2.75, 31.19], [4.88, 12.19, 30.42], [5.5, 6.84, 49.21], [4.92, 10.15, 48.14], [8.34, 0.35, 48.14], [7.47, 10.18, 47.29], [6.01, 6.13, 47.65], [1.38, 10.5, 46.9], [6.31, 7.88, 46.9], [0.25, 8.17, 46.04], [6.44, 5.52, 45.9], [8.16, 11.4, 44.91], [6.1, 9.93, 44.91], [5.0, 7.57, 44.44], [0.66, 7.6, 44.28], [7.56, 7.86, 43.71], [0.98, 9.33, 43.71], [6.4, 5.57, 42.9], [6.86, 11.06, 42.6], [5.69, 8.76, 41.8], [0.75, 11.4, 41.81], [8.26, 9.05, 41.18], [3.94, 9.05, 41.18], [2.2, 9.34, 40.57], [7.14, 6.7, 40.56], [6.8, 11.12, 39.77], [4.37, 8.46, 39.46], [0.33, 10.23, 38.66], [6.91, 8.8, 38.67], [5.78, 6.45, 38.05], [7.22, 10.52, 38.05], [8.36, 6.74, 37.43], [1.78, 8.18, 37.43], [4.31, 8.52, 36.63], [7.65, 9.93, 36.33], [6.48, 7.61, 35.54], [1.51, 10.27, 35.52], [0.41, 7.95, 34.85], [4.74, 7.89, 34.94], [0.1, 0.13, 34.36], [5.16, 9.58, 34.29], [7.78, 10.0, 33.42], [5.17, 7.23, 33.23], [1.17, 8.99, 32.27], [7.67, 7.66, 32.19], [3.71, 9.52, 31.87], [8.07, 9.45, 31.64], [6.28, 9.74, 31.27], [0.03, 11.15, 31.12], [8.49, 8.9, 29.97]], "relaxed_positions_A": [[0.0, 0.48, 7.52], [2.17, 1.69, 6.79], [2.17, 3.07, 9.02], [0.0, 4.6, 9.19], [0.01, 0.04, 11.34], [2.16, 1.57, 11.25], [2.16, 3.06, 13.45], [0.0, 4.58, 13.45], [0.0, 0.0, 15.61], [2.16, 1.53, 15.61], [2.16, 3.06, 17.77], [0.0, 4.58, 17.77], [0.0, 0.0, 19.93], [2.16, 1.53, 19.93], [2.16, 3.06, 22.09], [0.0, 4.58, 22.09], [8.6, 12.21, 24.22], [2.15, 1.48, 24.25], [2.11, 2.99, 26.44], [0.16, 4.77, 26.51], [0.17, 0.18, 27.88], [2.22, 1.55, 28.64], [0.0, 6.59, 7.52], [2.17, 7.8, 6.79], [2.17, 9.18, 9.02], [0.0, 10.71, 9.19], [0.01, 6.15, 11.34], [2.16, 7.68, 11.25], [2.16, 9.17, 13.45], [0.0, 10.69, 13.45], [0.0, 6.11, 15.61], [2.16, 7.64, 15.61], [2.16, 9.17, 17.77], [0.0, 10.69, 17.77], [0.0, 6.11, 19.93], [2.16, 7.64, 19.93], [2.16, 9.17, 22.09], [0.0, 10.69, 22.09], [0.03, 6.13, 24.24], [2.23, 7.63, 24.22], [2.28, 9.25, 26.31], [8.57, 10.47, 26.25], [0.12, 6.7, 28.42], [2.34, 7.99, 28.57], [4.33, 0.48, 7.52], [6.49, 1.69, 6.79], [6.49, 3.07, 9.02], [4.32, 4.6, 9.19], [4.33, 0.04, 11.34], [6.49, 1.57, 11.25], [6.48, 3.06, 13.45], [4.32, 4.58, 13.45], [4.32, 0.0, 15.61], [6.48, 1.53, 15.61], [6.48, 3.06, 17.77], [4.32, 4.58, 17.77], [4.32, 0.0, 19.93], [6.48, 1.53, 19.93], [6.48, 3.06, 22.09], [4.32, 4.58, 22.09], [4.38, 0.02, 24.24], [6.52, 1.59, 24.29], [6.72, 3.17, 26.45], [4.36, 4.38, 26.24], [4.59, 0.54, 28.15], [6.86, 1.71, 28.62], [4.33, 6.59, 7.52], [6.49, 7.8, 6.79], [6.49, 9.18, 9.02], [4.32, 10.71, 9.19], [4.33, 6.15, 11.34], [6.49, 7.68, 11.25], [6.48, 9.17, 13.45], [4.32, 10.69, 13.45], [4.32, 6.11, 15.61], [6.48, 7.64, 15.61], [6.48, 9.17, 17.77], [4.32, 10.69, 17.77], [4.32, 6.11, 19.93], [6.48, 7.64, 19.93], [6.48, 9.17, 22.09], [4.32, 10.69, 22.09], [4.39, 6.11, 24.22], [6.51, 7.66, 24.31], [6.39, 8.93, 26.69], [4.46, 10.75, 26.44], [4.04, 6.14, 28.06], [6.26, 7.32, 28.82], [8.35, 2.83, 49.16], [7.77, 6.14, 48.09], [2.55, 8.56, 48.09], [1.68, 6.17, 47.24], [0.22, 2.12, 47.6], [4.23, 6.49, 46.85], [0.52, 3.87, 46.86], [3.1, 4.16, 45.99], [0.65, 1.51, 45.85], [2.37, 7.39, 44.86], [0.31, 5.92, 44.86], [7.85, 3.56, 44.39], [3.51, 3.59, 44.24], [1.77, 3.85, 43.66], [3.83, 5.32, 43.67], [0.61, 1.56, 42.86], [1.07, 7.05, 42.55], [8.54, 4.75, 41.75], [3.61, 7.39, 41.76], [2.47, 5.04, 41.14], [6.8, 5.04, 41.14], [5.05, 5.33, 40.52], [1.35, 2.69, 40.51], [1.0, 7.11, 39.72], [7.22, 4.45, 39.42], [3.18, 6.22, 38.61], [1.12, 4.79, 38.62], [-0.01, 2.44, 38.0], [1.43, 6.51, 38.0], [2.57, 2.73, 37.39], [4.63, 4.16, 37.38], [7.16, 4.51, 36.59], [1.86, 5.92, 36.28], [0.67, 3.63, 35.39], [4.35, 6.25, 35.52], [3.25, 3.92, 34.83], [7.55, 3.92, 34.87], [3.02, 8.3, 34.24], [7.96, 5.63, 34.2], [1.81, 5.98, 33.29], [7.82, 3.3, 33.1], [3.96, 4.84, 32.37], [1.7, 3.74, 32.09], [6.48, 5.43, 31.82], [2.32, 5.42, 31.57], [0.62, 5.74, 30.81], [3.11, 7.07, 31.36], [3.03, 4.9, 29.93], [2.59, 10.98, 49.16], [2.01, 2.07, 48.09], [5.43, 4.48, 48.09], [4.56, 2.09, 47.24], [3.1, 10.27, 47.6], [7.11, 2.42, 46.85], [3.4, 12.02, 46.86], [5.98, 0.08, 45.99], [3.53, 9.65, 45.85], [5.25, 3.32, 44.86], [3.19, 1.85, 44.86], [2.09, 11.7, 44.39], [6.39, 11.73, 44.24], [4.65, 12.0, 43.66], [6.71, 1.25, 43.67], [3.49, 9.71, 42.86], [3.95, 2.97, 42.55], [2.78, 0.67, 41.75], [6.49, 3.32, 41.76], [5.35, 0.97, 41.14], [1.03, 0.97, 41.14], [7.93, 1.25, 40.52], [4.23, 10.84, 40.51], [3.89, 3.03, 39.72], [1.46, 0.37, 39.42], [6.06, 2.15, 38.61], [4.0, 0.72, 38.62], [2.87, 10.59, 38.0], [4.31, 2.44, 38.0], [5.45, 10.87, 37.39], [7.51, 0.09, 37.38], [1.4, 0.43, 36.59], [4.74, 1.85, 36.28], [3.56, 11.75, 35.47], [7.23, 2.21, 35.48], [6.19, 12.02, 34.91], [1.82, 12.06, 34.87], [5.82, 4.32, 34.31], [2.23, 1.56, 34.26], [4.9, 1.96, 33.58], [2.07, 11.44, 33.12], [6.77, 0.73, 32.25], [4.6, 11.82, 32.86], [0.62, 1.39, 31.83], [4.97, 1.21, 31.88], [3.2, 1.56, 31.65], [5.54, 2.81, 31.18], [4.82, 12.21, 30.44], [5.47, 6.9, 49.16], [4.89, 10.21, 48.09], [8.31, 0.41, 48.09], [7.44, 10.24, 47.24], [5.98, 6.19, 47.6], [1.35, 10.56, 46.85], [6.28, 7.95, 46.86], [0.22, 8.23, 45.99], [6.42, 5.58, 45.85], [8.13, 11.46, 44.86], [6.07, 10.0, 44.86], [4.97, 7.63, 44.39], [0.63, 7.66, 44.24], [7.53, 7.92, 43.66], [0.95, 9.39, 43.67], [6.37, 5.63, 42.86], [6.83, 11.12, 42.55], [5.66, 8.82, 41.75], [0.72, 11.46, 41.76], [8.24, 9.11, 41.14], [3.92, 9.11, 41.14], [2.17, 9.4, 40.52], [7.11, 6.76, 40.51], [6.77, 11.18, 39.72], [4.34, 8.52, 39.42], [0.3, 10.3, 38.61], [6.88, 8.86, 38.62], [5.75, 6.52, 38.0], [7.19, 10.59, 38.0], [8.33, 6.8, 37.39], [1.75, 8.24, 37.38], [4.28, 8.58, 36.59], [7.62, 10.0, 36.28], [6.47, 7.65, 35.51], [1.48, 10.33, 35.47], [0.4, 8.0, 34.77], [4.73, 7.96, 34.89], [0.08, 0.25, 34.32], [5.18, 9.64, 34.25], [7.8, 10.09, 33.42], [5.15, 7.29, 33.19], [1.18, 9.04, 32.25], [7.67, 7.74, 32.26], [3.7, 9.61, 31.79], [8.07, 9.51, 31.63], [6.28, 9.8, 31.29], [0.05, 11.19, 31.09], [8.45, 8.94, 29.97]], "largest_force_eV_per_A": 0.11}, "run_times": ["structure search with the learned potential PET-MAD and D3 (232 atoms): 824 s on 16 vCPUs (AMD EPYC).", "r²SCAN+rVV10 potentials and edges of a bulk crystal in our DFT code, 2 runs (2 to 8 atoms): 5 to 6 s each on 16 vCPUs (AMD EPYC, Intel Xeon).", "HSE06 band edges of a bulk crystal in our DFT code, 2 runs (2 to 8 atoms): 7 to 11 s each on 16 vCPUs (AMD EPYC, Intel Xeon).", "r²SCAN+rVV10 relaxation of a slab in our DFT code, 3 runs (88 to 232 atoms): 74 to 2,378 s each on 16 vCPUs (AMD EPYC).", "r²SCAN+rVV10 single point of a slab in our DFT code (232 atoms): 253 s on 60 vCPUs (Intel Xeon).", "r²SCAN+rVV10 single point of a slab in our DFT code, 2 runs (88 to 144 atoms): 106 to 122 s each on 16 vCPUs (AMD EPYC)."]}